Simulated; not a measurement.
{"material": "P-3m1 CaMg₂Sb₂(0001) on I4/mmm Th₂N₂Te(103)", "family": "junctions of semiconductors and insulators", "design": {"substrate": "Th2N2Te", "film": "CaMg2Sb2", "fit": 1}, "method": "One abrupt interface between two stoichiometric slabs in vacuum, at 0 K, with the film strained to the substrate. Indices are on the axes of each space group's standard setting. Each crystal was relaxed beforehand in r²SCAN+rVV10 in VASP. The learned potential PET-MAD ranked its faces and endings, and with D3 chose the arrangement, and but for magnetic metals and some other magnets set the film's thinning and inner displacements and each slab's far face, which DFT holds as they are. r²SCAN+rVV10 in our DFT code (PAW, 480 eV, dipole correction) relaxed up to 6 Å on each side of the interface, and the same atoms of each slab alone, for up to three pairs of endings. The values are those of the pair with the highest work of separation less the cost of its two cuts, which is the potential's less what the bare slabs gain in DFT. Band edges are those of the unstrained bulk crystals in HSE06, plus any spin–orbit shift from r²SCAN in VASP, lined up by the atoms' potentials in each slab's middle, and followed to the interface along any field there.", "check_against_measurements": {"summary": "The valence offsets were compared with published measurements on 103 pairs, whatever face was measured, and the conduction offsets on 40, many of them derived from measured gaps. They were 0.91 and 0.93 eV off (root mean square). Half of the valence offsets were within 0.38 eV, but 19 missed by over 1 eV, and the worst by 3.9 eV. Sorted afterwards, those with a face that is said to be made neutral by a partly filled plane, or with a warning of a field, did no better than predicting no change, and those with a gap of over 6 eV were about 1.2 eV off. The work and the dipole are unchecked. About a fifth of the library was added after this comparison: most of its magnets, ordered alloys and semimetals, every crystal of over 24 atoms, and those with Pr, Nd or a noble gas.", "properties": {"valence offset": {"bar": "missed, with a mean error in a change of 0.92 eV, against a bar of 0.35 and 1.76 for predicting no change", "least_change_taken_as_resolved": "0.95 eV"}, "conduction offset": {"bar": "missed, with a mean error in a change of 0.70 eV, against a bar of 0.35 and 1.42 for predicting no change", "least_change_taken_as_resolved": "0.95 eV"}}}, "known_limit": "Our DFT code often warns that a k-mesh, which is shifted off Γ, lacks the crystal's symmetry. For 107 bulk crystals with that warning, the HSE06 gaps were within 0.1 eV of VASP's. Its effect on the slabs is untested.", "warnings": ["Nothing tests how far the two crystals would react in time, or whether this interface could be grown. Other faces, endings or oxygen contents can give very different values."], "substrate": {"formula": "Th2N2Te", "space_group": "I4/mmm", "lattice_lengths_A": [4.096, 4.096, 13.086], "face": "(103)", "cells_in_the_ending": 1, "outer_planes_before_relaxing": "N, Th₂Te at 0.7 Å, N at 1.5 Å, N at 3.0 Å", "on_the_relaxed_bare_face": "each element's outermost atom lies at a depth of 0.0 Å for N, 0.7 Å for Th and 0.7 Å for Te", "hse06_gap_eV": 2.05, "r2scan_rvv10_gap_without_spin_orbit_coupling_eV": 1.98, "spin_orbit_coupling_included": true, "bare_ionisation_energy_eV": 4.38, "bare_electron_affinity_eV": 2.33}, "film": {"formula": "CaMg2Sb2", "space_group": "P-3m1", "lattice_lengths_A": [4.652, 4.652, 7.538], "face": "(0001)", "cells_in_the_ending": 1, "outer_planes_before_relaxing": "Mg, Sb at 0.9 Å, Ca at 2.8 Å", "on_the_relaxed_bare_face": "each element's outermost atom lies at a depth of 0.0 Å for Mg, 0.6 Å for Sb and 2.6 Å for Ca", "note": "The lattice lengths are the unstrained crystal's, and the bare levels the strained film's.", "hse06_gap_eV": 1.17, "r2scan_rvv10_gap_without_spin_orbit_coupling_eV": 1.15, "spin_orbit_coupling_included": true, "bare_ionisation_energy_eV": 3.74, "bare_electron_affinity_eV": 2.57}, "fit": "6 cells of CaMg₂Sb₂(0001) on 3 of Th₂N₂Te(103), with [1-210] along [3-1-1], in 110.3 Å² and 195 atoms; the film is strained by +0.9% and −2.7% in the plane and +0.7% along its normal", "values": {"valence_offset_eV": 0.88, "conduction_offset_eV": 0.0, "work_of_separation_J_per_m2": 1.08, "shortest_distance_across_A": 2.06, "interface_dipole_eV": 0.25, "alignment": "between types I and II, as the two conduction edges are nearly level"}, "standard_errors": {}, "definitions": {"valence_offset_eV": "The film's valence edge less the substrate's.", "conduction_offset_eV": "The film's conduction edge less the substrate's.", "work_of_separation_J_per_m2": "The energy to part the interface into two relaxed slabs, with the film still strained.", "shortest_distance_across_A": "The shortest distance between an atom of the substrate and one of the film.", "interface_dipole_eV": "How far joining raises the film's levels against the substrate's, from where a common vacuum level puts them."}, "search": ["the learned potential PET-MAD, with D3's dispersion, relaxed 32 placings, and has a work of separation of 1.10 J/m² for this one", "Th₂N₂Te ends, before relaxing and in one cell of its face, in N, Th₂Te at 0.7 Å, N at 1.5 Å, N at 3.0 Å", "CaMg₂Sb₂ ends, before relaxing and in one cell of its face, in Mg, Sb at 0.9 Å, Ca at 2.8 Å"], "other_endings": [], "bonding": "shortest distance across 2.06 Å (Mg–N, the film's atom first); contacts within 1.17 times their covalent radii and 0.7 Å of both atoms' shortest: Mg–N 2.7 per nm² at 2.06–2.12 Å, Mg–Te 2.7 per nm² at 2.87–3.00 Å, Sb–Th 5.4 per nm² at 3.47–4.02 Å, Mg–Th 0.9 per nm² at 3.47 Å", "structure": {"cell_A": [[2.048, 8.976, 0.0], [-12.289, 0.0, 0.0], [0.0, 0.0, 56.0]], "symbols": "N Th Te Th N N Th Te Th N N Th Te Th N N Th Te Th N N Th Te Th N N Th Te Th N N Th Te Th N N Th Te Th N N Th Te Th N N Th Te Th N N Th Te Th N N Th Te Th N N Th Te Th N N Th Te Th N N Th Te Th N N Th Te Th N N Th Te Th N N Th Te Th N N Th Te Th N N Th Te Th N N Th Te Th N Mg Sb Ca Sb Mg Mg Sb Ca Sb Mg Mg Sb Ca Sb Mg Mg Sb Ca Sb Mg Mg Sb Ca Sb Mg Mg Sb Ca Sb Mg Mg Sb Ca Sb Mg Mg Sb Ca Sb Mg Mg Sb Ca Sb Mg Mg Sb Ca Sb Mg Mg Sb Ca Sb Mg Mg Sb Ca Sb Mg Mg Sb Ca Sb Mg Mg Sb Ca Sb Mg Mg Sb Ca Sb Mg Mg Sb Ca Sb Mg Mg Sb Ca Sb Mg Mg Sb Ca Sb Mg", "substrate_atoms": 105, "positions_from_the_learned_potential_A": [[-6.15, 3.99, 7.12], [-6.15, 1.73, 7.86], [-6.14, 7.84, 7.87], [-8.2, 4.74, 7.81], [-8.2, 2.58, 8.58], [-6.14, 1.25, 10.07], [-8.2, 7.96, 10.76], [-6.13, 5.01, 10.77], [-8.2, 2.04, 10.88], [-6.15, 8.82, 11.56], [-8.19, 7.43, 13.03], [-8.19, 5.2, 13.74], [-6.14, 2.24, 13.77], [-6.14, 8.26, 13.81], [-6.14, 6.03, 14.52], [-8.19, 4.63, 16.01], [-8.19, 2.39, 16.72], [-8.19, 8.41, 16.76], [-6.14, 5.46, 16.79], [-6.14, 3.22, 17.51], [-8.19, 1.82, 19.0], [-6.14, 8.56, 19.71], [-8.19, 5.61, 19.74], [-6.14, 2.65, 19.78], [-6.14, 0.42, 20.49], [-6.14, 7.99, 21.95], [-6.14, 5.78, 22.67], [-8.17, 2.8, 22.73], [-8.18, 8.82, 22.75], [-8.18, 6.59, 23.42], [-6.15, 5.16, 24.99], [-6.08, 2.99, 25.75], [-6.25, 8.89, 25.63], [-8.21, 5.96, 25.69], [-8.22, 3.61, 26.34], [-2.05, 3.99, 7.12], [-2.06, 1.73, 7.86], [-2.04, 7.84, 7.87], [-4.1, 4.74, 7.81], [-4.1, 2.58, 8.58], [-2.05, 1.25, 10.07], [-4.1, 7.96, 10.76], [-2.04, 5.01, 10.77], [-4.1, 2.04, 10.88], [-2.05, 8.82, 11.56], [-4.1, 7.43, 13.03], [-4.1, 5.2, 13.74], [-2.05, 2.24, 13.77], [-2.05, 8.26, 13.81], [-2.05, 6.03, 14.52], [-4.1, 4.63, 16.01], [-4.1, 2.39, 16.72], [-4.1, 8.41, 16.76], [-2.05, 5.46, 16.79], [-2.05, 3.22, 17.51], [-4.1, 1.82, 19.0], [-2.05, 8.56, 19.71], [-4.1, 5.61, 19.74], [-2.05, 2.65, 19.78], [-2.05, 0.42, 20.49], [-2.05, 8.02, 21.98], [-2.05, 5.83, 22.72], [-4.06, 2.88, 22.77], [-4.11, 8.85, 22.75], [-4.1, 6.61, 23.45], [-2.0, 5.34, 25.07], [-1.95, 3.23, 25.9], [-4.18, 0.12, 25.57], [-4.15, 6.15, 25.74], [-4.06, 3.88, 26.48], [-10.24, 3.99, 7.12], [-10.25, 1.73, 7.86], [-10.24, 7.84, 7.87], [-0.01, 4.74, 7.81], [-0.0, 2.58, 8.58], [-10.24, 1.25, 10.07], [-0.0, 7.96, 10.76], [-10.23, 5.01, 10.77], [-0.01, 2.04, 10.88], [-10.24, 8.82, 11.56], [-0.0, 7.43, 13.03], [0.0, 5.2, 13.74], [-10.24, 2.24, 13.77], [-10.24, 8.26, 13.81], [-10.24, 6.03, 14.52], [-0.0, 4.63, 16.01], [-0.0, 2.39, 16.72], [0.0, 8.41, 16.76], [-10.24, 5.46, 16.79], [-10.24, 3.22, 17.51], [-0.0, 1.82, 19.0], [-10.24, 8.56, 19.71], [0.0, 5.61, 19.74], [-10.24, 2.65, 19.78], [-10.24, 0.42, 20.49], [-10.24, 8.03, 21.97], [-10.24, 5.82, 22.63], [0.01, 2.9, 22.76], [-0.01, 8.91, 22.75], [0.01, 6.67, 23.45], [-10.22, 5.23, 24.89], [-10.3, 3.04, 25.6], [-0.06, 0.17, 25.58], [0.06, 6.28, 25.69], [0.15, 4.04, 26.52], [-1.44, 3.67, 48.88], [-4.06, 4.13, 48.25], [-2.23, 6.14, 46.29], [-1.44, 3.64, 44.45], [-4.06, 4.11, 43.5], [-1.44, 3.66, 41.53], [-4.06, 4.13, 40.59], [-2.24, 6.13, 38.72], [-1.44, 3.64, 36.86], [-4.06, 4.11, 35.91], [-1.44, 3.66, 33.94], [-4.06, 4.11, 32.99], [-2.19, 6.01, 31.05], [-1.56, 3.18, 29.36], [-4.08, 4.0, 28.52], [-5.88, 2.17, 48.88], [-8.5, 2.63, 48.25], [-6.67, 4.64, 46.29], [-5.88, 2.14, 44.45], [-8.5, 2.61, 43.5], [-5.87, 2.16, 41.53], [-8.49, 2.63, 40.59], [-6.67, 4.63, 38.72], [-5.88, 2.14, 36.86], [-8.5, 2.61, 35.91], [-5.87, 2.16, 33.94], [-8.48, 2.65, 33.01], [-6.63, 4.73, 31.05], [-5.91, 2.09, 29.23], [-8.34, 3.11, 28.35], [-10.32, 0.68, 48.88], [-0.65, 1.14, 48.25], [-11.11, 3.15, 46.29], [-10.31, 0.65, 44.45], [-0.65, 1.11, 43.5], [-10.31, 0.67, 41.53], [-0.64, 1.13, 40.59], [-11.11, 3.13, 38.72], [-10.31, 0.65, 36.86], [-0.65, 1.11, 35.91], [-10.31, 0.67, 33.94], [-0.67, 1.11, 33.03], [-11.16, 3.08, 31.39], [-10.24, 1.18, 29.22], [-0.56, 0.67, 28.37], [-0.42, 8.16, 48.88], [-3.04, 8.62, 48.25], [-3.26, 1.65, 46.29], [-0.41, 8.13, 44.45], [-3.04, 8.59, 43.5], [-0.41, 8.15, 41.53], [-3.03, 8.61, 40.59], [-3.26, 1.64, 38.72], [-0.41, 8.13, 36.86], [-3.04, 8.59, 35.91], [-0.41, 8.15, 33.94], [-3.04, 8.57, 33.0], [-3.34, 1.48, 31.17], [-0.26, 7.56, 29.03], [-2.75, 8.64, 28.33], [-4.85, 6.66, 48.88], [-7.47, 7.12, 48.25], [-7.69, 0.16, 46.29], [-4.85, 6.63, 44.45], [-7.47, 7.1, 43.5], [-4.85, 6.65, 41.53], [-7.47, 7.12, 40.59], [-7.7, 0.14, 38.72], [-4.85, 6.63, 36.86], [-7.47, 7.1, 35.91], [-4.85, 6.65, 33.94], [-7.46, 7.13, 32.99], [-7.67, 0.22, 31.13], [-4.7, 6.69, 29.09], [-7.08, 7.86, 28.32], [-9.29, 5.16, 48.88], [0.38, 5.63, 48.25], [-10.08, 7.64, 46.29], [-9.29, 5.13, 44.45], [0.38, 5.6, 43.5], [-9.29, 5.15, 41.53], [0.38, 5.62, 40.59], [-10.09, 7.62, 38.72], [-9.29, 5.13, 36.86], [0.38, 5.6, 35.91], [-9.29, 5.15, 33.94], [0.38, 5.63, 33.01], [-10.07, 7.65, 31.16], [-9.04, 5.71, 29.0], [0.55, 4.7, 28.46]], "relaxed_positions_A": [[-6.15, 3.99, 7.12], [-6.15, 1.73, 7.86], [-6.14, 7.84, 7.87], [-8.2, 4.74, 7.81], [-8.2, 2.58, 8.58], [-6.14, 1.25, 10.07], [-8.2, 7.96, 10.76], [-6.13, 5.01, 10.77], [-8.2, 2.04, 10.88], [-6.15, 8.82, 11.56], [-8.19, 7.43, 13.03], [-8.19, 5.2, 13.74], [-6.14, 2.24, 13.77], [-6.14, 8.26, 13.81], [-6.14, 6.03, 14.52], [-8.19, 4.63, 16.01], [-8.19, 2.39, 16.72], [-8.19, 8.41, 16.76], [-6.14, 5.46, 16.79], [-6.14, 3.22, 17.51], [-8.19, 1.82, 19.0], [-6.14, 8.56, 19.71], [-8.19, 5.61, 19.74], [-6.14, 2.65, 19.78], [-6.14, 0.42, 20.49], [-6.14, 7.96, 21.96], [-6.13, 5.74, 22.67], [-8.17, 2.76, 22.77], [-8.18, 8.8, 22.77], [-8.18, 6.54, 23.42], [-6.13, 5.12, 24.98], [-6.05, 2.94, 25.74], [-6.28, 8.84, 25.65], [-8.2, 5.91, 25.69], [-8.2, 3.59, 26.33], [-2.05, 3.99, 7.12], [-2.06, 1.73, 7.86], [-2.04, 7.84, 7.87], [-4.1, 4.74, 7.81], [-4.1, 2.58, 8.58], [-2.05, 1.25, 10.07], [-4.1, 7.96, 10.76], [-2.04, 5.01, 10.77], [-4.1, 2.04, 10.88], [-2.05, 8.82, 11.56], [-4.1, 7.43, 13.03], [-4.1, 5.2, 13.74], [-2.05, 2.24, 13.77], [-2.05, 8.26, 13.81], [-2.05, 6.03, 14.52], [-4.1, 4.63, 16.01], [-4.1, 2.39, 16.72], [-4.1, 8.41, 16.76], [-2.05, 5.46, 16.79], [-2.05, 3.22, 17.51], [-4.1, 1.82, 19.0], [-2.05, 8.56, 19.71], [-4.1, 5.61, 19.74], [-2.05, 2.65, 19.78], [-2.05, 0.42, 20.49], [-2.05, 7.99, 21.98], [-2.03, 5.78, 22.72], [-4.06, 2.83, 22.77], [-4.11, 8.82, 22.76], [-4.09, 6.57, 23.46], [-2.0, 5.3, 25.08], [-1.94, 3.19, 25.93], [-4.2, 0.05, 25.58], [-4.14, 6.11, 25.74], [-4.06, 3.86, 26.48], [-10.24, 3.99, 7.12], [-10.25, 1.73, 7.86], [-10.24, 7.84, 7.87], [-0.01, 4.74, 7.81], [-0.0, 2.58, 8.58], [-10.24, 1.25, 10.07], [-0.0, 7.96, 10.76], [-10.23, 5.01, 10.77], [-0.01, 2.04, 10.88], [-10.24, 8.82, 11.56], [0.0, 7.43, 13.03], [0.0, 5.2, 13.74], [-10.24, 2.24, 13.77], [-10.24, 8.26, 13.81], [-10.24, 6.03, 14.52], [0.0, 4.63, 16.01], [0.0, 2.39, 16.72], [0.0, 8.41, 16.76], [-10.24, 5.46, 16.79], [-10.24, 3.22, 17.51], [0.0, 1.82, 19.0], [-10.24, 8.56, 19.71], [0.0, 5.61, 19.74], [-10.24, 2.65, 19.78], [-10.24, 0.42, 20.49], [-10.24, 8.0, 21.97], [-10.24, 5.77, 22.63], [0.01, 2.86, 22.76], [0.0, 8.87, 22.76], [0.02, 6.63, 23.45], [-10.22, 5.18, 24.91], [-10.29, 3.0, 25.63], [-0.08, 0.13, 25.59], [0.07, 6.23, 25.71], [0.15, 4.02, 26.54], [-1.46, 3.65, 48.95], [-4.08, 4.12, 48.32], [-2.25, 6.13, 46.36], [-1.45, 3.62, 44.52], [-4.08, 4.09, 43.57], [-1.45, 3.64, 41.6], [-4.07, 4.11, 40.66], [-2.25, 6.11, 38.8], [-1.45, 3.62, 36.93], [-4.08, 4.09, 35.98], [-1.45, 3.64, 34.02], [-4.08, 4.1, 33.05], [-2.21, 6.0, 31.11], [-1.57, 3.17, 29.39], [-4.09, 4.0, 28.54], [-5.89, 2.16, 48.95], [-8.51, 2.62, 48.32], [-6.69, 4.63, 46.36], [-5.89, 2.13, 44.52], [-8.51, 2.59, 43.57], [-5.89, 2.15, 41.6], [-8.51, 2.61, 40.66], [-6.69, 4.62, 38.8], [-5.89, 2.13, 36.93], [-8.51, 2.59, 35.98], [-5.89, 2.15, 34.02], [-8.5, 2.64, 33.07], [-6.64, 4.72, 31.1], [-5.92, 2.08, 29.27], [-8.32, 3.13, 28.36], [-10.33, 0.66, 48.95], [-0.66, 1.12, 48.32], [-11.12, 3.13, 46.36], [-10.33, 0.63, 44.52], [-0.66, 1.1, 43.57], [-10.33, 0.65, 41.6], [-0.66, 1.12, 40.66], [-11.13, 3.12, 38.8], [-10.33, 0.63, 36.93], [-0.66, 1.1, 35.98], [-10.33, 0.65, 34.02], [-0.68, 1.1, 33.1], [-11.19, 3.06, 31.43], [-10.22, 1.2, 29.22], [-0.55, 0.65, 28.4], [-0.43, 8.14, 48.95], [-3.05, 8.6, 48.32], [-3.27, 1.64, 46.36], [-0.43, 8.11, 44.52], [-3.05, 8.58, 43.57], [-0.43, 8.13, 41.6], [-3.05, 8.6, 40.66], [-3.28, 1.62, 38.8], [-0.43, 8.11, 36.93], [-3.05, 8.58, 35.98], [-0.43, 8.13, 34.02], [-3.06, 8.56, 33.06], [-3.36, 1.46, 31.22], [-0.29, 7.58, 29.12], [-2.77, 8.64, 28.36], [-4.87, 6.65, 48.95], [-7.49, 7.11, 48.32], [-7.71, 0.14, 46.36], [-4.87, 6.62, 44.52], [-7.49, 7.08, 43.57], [-4.87, 6.63, 41.6], [-7.49, 7.1, 40.66], [-7.71, 0.13, 38.8], [-4.87, 6.62, 36.93], [-7.49, 7.08, 35.98], [-4.87, 6.63, 34.02], [-7.48, 7.12, 33.05], [-7.68, 0.22, 31.18], [-4.7, 6.68, 29.15], [-7.1, 7.84, 28.36], [-9.31, 5.15, 48.95], [0.36, 5.61, 48.32], [-10.1, 7.62, 46.36], [-9.31, 5.12, 44.52], [0.36, 5.59, 43.57], [-9.3, 5.14, 41.6], [0.36, 5.61, 40.66], [-10.1, 7.61, 38.8], [-9.31, 5.12, 36.93], [0.36, 5.59, 35.98], [-9.3, 5.14, 34.02], [0.36, 5.61, 33.08], [-10.1, 7.63, 31.24], [-9.06, 5.71, 29.05], [0.54, 4.71, 28.5]], "largest_force_eV_per_A": 0.016}, "run_times": ["structure search with the learned potential PET-MAD and D3 (195 atoms): 170 s on 16 vCPUs (AMD EPYC).", "r²SCAN+rVV10 potentials and edges of a bulk crystal in our DFT code, 2 runs (5 atoms): 4 to 6 s each on 16 vCPUs (AMD EPYC, Intel Xeon).", "HSE06 band edges of a bulk crystal in our DFT code, 2 runs (5 atoms): 7 to 9 s each on 16 vCPUs (AMD EPYC).", "r²SCAN+rVV10 relaxation of a slab in our DFT code, 3 runs (90 to 195 atoms): 67 to 731 s each on 16 vCPUs (AMD EPYC, Intel Xeon).", "r²SCAN+rVV10 single point of a slab in our DFT code, 3 runs (90 to 195 atoms): 86 to 562 s each on 16 vCPUs (Intel Xeon)."]}